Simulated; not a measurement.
{"formula": "Fr2SiSb2", "space_group": "Ibam", "property": "relaxed structure and formation energy", "method": {"name": "r²SCAN+rVV10", "program": "dft", "known_error": "On compounds with a large volume per atom in our tests, it missed measured formation enthalpies by 0.06 eV per atom and volumes by 1.7% on average."}, "notes": ["A learned potential took the relaxation's first steps, and DFT finished it. No distortion of lower symmetry was looked for, except any that an order of spins or orbitals brings, so the crystal may be unstable against one.", "The values with spin–orbit coupling rest on a further run, with no atom moved. All the others leave it out.", "The hull is built from a list of measured and predicted phases of these elements, in the same method. Most of those were relaxed by a learned potential and then loosely by DFT, which in a few left the potential's cell as it was.", "Our list of phases has no other structure of this formula, so none was compared.", "Nearly all the compounds of Fr from which the hull is built are copies of like elements' compounds, so a missing competing phase is likelier than usual.", "Francium has no stable isotope, so this crystal is radioactive.", "Without spin–orbit coupling, a narrow gap in r²SCAN+rVV10 of a compound of Sb, Te, Hg or Tl can be too wide as well as too narrow."], "structure": {"cell": {"a": 8.031, "b": 15.446, "c": 7.04}, "sites": [["Fr", "8j", 0.1648, 0.3567, 0], ["Si", "4a", 0, 0, 0.25], ["Sb", "8j", 0.1555, 0.0951, 0]], "relaxed_in": "r²SCAN+rVV10", "before_relaxation": {"source": "a guess, made by putting other elements into another crystal's structure, with its cell estimated from like compounds, by learned potentials and a fit to DFT's volumes", "space_group": "Ibam", "cell": {"a": 8.146, "b": 15.592, "c": 7.189}, "sites": [["Fr", "8j", 0.1695, 0.3594, 0], ["Si", "4a", 0, 0, 0.25], ["Sb", "8j", 0.1568, 0.0958, 0]]}}, "values": {"formation_energy_eV_per_atom": -0.409, "energy_above_hull_meV_per_atom": 39, "band_gap_eV": 0.75, "gap_is_direct": false, "least_direct_gap_eV": 1.15, "density_g_per_cm3": 5.46, "volume_Å3_per_atom": 43.66, "magnetic_order": "none", "formation_energy_with_spin_orbit_eV_per_atom": -0.414, "band_gap_with_spin_orbit_eV": 0.77, "least_direct_gap_with_spin_orbit_eV": 1.15, "dimensions_of_bonding": 3, "is_polar": false, "nearest_neighbours_Å": {"Si–Sb": 2.61, "Fr–Sb": 3.88}, "neighbours": {"Fr": "6 Sb at 3.88 to 4.16 Å, 2 Si at 3.90 Å and 2 Fr at 4.40 Å", "Si": "4 Sb at 2.61 Å, 2 Si at 3.52 Å and 4 Fr at 3.90 Å", "Sb": "2 Si at 2.61 Å (85° apart), 1 Sb at 3.86 Å and 6 Fr at 3.88 to 4.16 Å"}, "lowest_mixture_of_other_formulas": [{"formula": "FrSb", "space_group": "P2_1/c", "share_of_atoms": 0.8, "formation_energy_eV_per_atom": -0.56, "structure_is_by_analogy": true}, {"formula": "Si", "share_of_atoms": 0.2}], "energy_above_that_mixture_meV_per_atom": 39}, "notes_on_the_results": {"notes": ["The formation energy is relative to bcc Fr (a calculated form, as the solid has never been made), diamond Si and rhombohedral Sb.", "The relaxed crystal is itself among the listed phases, one built by analogy with a form of Cs₂SiAs₂.", "No moments survive from a start with parallel spins.", "The band gap is indirect, from the zone-boundary point k = (0, 1, 0) to a point near k = (0, 0, 0.5). The least direct gap lies at a point near k = (0, 0.08, 0.54). Here k is in the reciprocal axes of the conventional cell."]}, "run_times": {"relaxation_and_ground_state": ["The learned potential PET-MAD, first guess at the structure, which DFT may not use (10 atoms): 13 s on 4 vCPUs (AMD EPYC).", "r²SCAN+rVV10 single point, 2 runs (10 atoms): 54 s (32 k-points) and 1.7 min (24 k-points, spin-polarised) on 4 vCPUs (Intel Xeon).", "r²SCAN+rVV10 relaxation, 2 runs (10 atoms): 30 s (96 k-points, 2 steps) and 1.8 min (48 k-points, 9 steps) on 16 vCPUs (Intel Xeon).", "r²SCAN+rVV10 single point with band energies (10 atoms, 48 k-points, bands at 54 k-points): 27 s on 16 vCPUs (Intel Xeon).", "r²SCAN+rVV10 single point with band energies, 3 runs (10 atoms, 48 k-points): from 66 s (bands at 10 k-points) to 76 s (bands at 17 k-points) on 4 vCPUs (Intel Xeon), summing to 3.6 min.", "r²SCAN+rVV10+SOC single point with band energies (10 atoms, 32 k-points, bands at 12 k-points): 50 s on 16 vCPUs (AMD EPYC).", "Together these used 83 vCPU-minutes."]}}